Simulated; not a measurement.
{"series": "Ordered monolayers: R = 1H,1H,2H,2H-perfluorodecyl; Ge(100)-(2×1), with one H on each dimer atom; 3.13 molecules per nm²", "what_changes": "the head", "about": "These values are gathered from the members' own records, and the series may have further members that aren't given here. A pair of members is compared in the methods that have both. The methods disagree on it if two put it in opposite orders, each by more than any stated margin, and it's otherwise too close to tell if one is within that margin. Signs are counted likewise. A percentage is null where the mean size is within the margin. Agreement between methods doesn't show that they're right.", "quantities": [{"quantity": "the energy of the equation, per molecule, in eV", "methods_and_checks": ["Plane-wave PAW DFT in VASP 6.6.1, at 0 K with no vibrations. rev-vdW-DF2 relaxed the structures, and r²SCAN+rVV10, optB88-vdW and BEEF-vdW are single points on those. These calculations missed our marks against measured monolayers, as their changes of work function are off by 69 to 87%, mostly too negative, and their energies are unchecked. A second, harder search of 55 random layers found a packing over 0.1 eV lower for 3 of them, by up to 0.3 eV (16%). It moved their changes of work function, which depend strongly on the packing, by about 0.14 eV (12%) on average, and by up to 1.6 eV."], "members": [{"member": "Ge–H* + R–CH=CH₂ → Ge–CH₂CH₂R*", "rev-vdW-DF2": -1.97, "r²SCAN+rVV10": -2.29, "optB88-vdW": -2.49, "BEEF-vdW": -1.92}, {"member": "Ge–H* + R–C≡CH → Ge–CH=CHR*", "rev-vdW-DF2": -2.52, "r²SCAN+rVV10": -2.8, "optB88-vdW": -3.03, "BEEF-vdW": -2.61}], "agreement": {"margin": 0.1, "all methods": {"on_each_member's_sign": {"agree": 2, "disagree": 0}, "on_each_pair's_order": {"agree": 1, "disagree": 0}}, "r²SCAN+rVV10 against rev-vdW-DF2": {"on_each_member's_sign": {"agree": 2, "disagree": 0}, "on_each_pair's_order": {"agree": 1, "disagree": 0}, "mean_difference": -0.3, "mean_absolute_difference_as_percent_of_the_mean_size": 13.4, "mean_absolute_difference_in_changes_between_members_as_percent_of_their_mean_size": 7.3}, "optB88-vdW against rev-vdW-DF2": {"on_each_member's_sign": {"agree": 2, "disagree": 0}, "on_each_pair's_order": {"agree": 1, "disagree": 0}, "mean_difference": -0.515, "mean_absolute_difference_as_percent_of_the_mean_size": 22.9, "mean_absolute_difference_in_changes_between_members_as_percent_of_their_mean_size": 1.8}, "BEEF-vdW against rev-vdW-DF2": {"on_each_member's_sign": {"agree": 2, "disagree": 0}, "on_each_pair's_order": {"agree": 1, "disagree": 0}, "mean_difference": -0.02, "mean_absolute_difference_as_percent_of_the_mean_size": 3.1, "mean_absolute_difference_in_changes_between_members_as_percent_of_their_mean_size": 25.5}}}, {"quantity": "the change of work function, in eV", "methods_and_checks": ["Plane-wave PAW DFT in VASP 6.6.1, at 0 K with no vibrations. rev-vdW-DF2 relaxed the structures, and r²SCAN+rVV10, optB88-vdW and BEEF-vdW are single points on those. These calculations missed our marks against measured monolayers, as their changes of work function are off by 69 to 87%, mostly too negative, and their energies are unchecked. A second, harder search of 55 random layers found a packing over 0.1 eV lower for 3 of them, by up to 0.3 eV (16%). It moved their changes of work function, which depend strongly on the packing, by about 0.14 eV (12%) on average, and by up to 1.6 eV."], "members": [{"member": "Ge–H* + R–CH=CH₂ → Ge–CH₂CH₂R*", "rev-vdW-DF2": 0.5, "r²SCAN+rVV10": 0.51, "optB88-vdW": 0.49, "BEEF-vdW": 0.49}, {"member": "Ge–H* + R–C≡CH → Ge–CH=CHR*", "rev-vdW-DF2": 0.85, "r²SCAN+rVV10": 0.85, "optB88-vdW": 0.85, "BEEF-vdW": 0.86}], "agreement": {"margin": 0.3, "all methods": {"on_each_member's_sign": {"agree": 2, "disagree": 0}, "on_each_pair's_order": {"agree": 1, "disagree": 0}}, "r²SCAN+rVV10 against rev-vdW-DF2": {"on_each_member's_sign": {"agree": 2, "disagree": 0}, "on_each_pair's_order": {"agree": 1, "disagree": 0}, "mean_difference": 0.005, "mean_absolute_difference_as_percent_of_the_mean_size": 0.7, "mean_absolute_difference_in_changes_between_members_as_percent_of_their_mean_size": 2.9}, "optB88-vdW against rev-vdW-DF2": {"on_each_member's_sign": {"agree": 2, "disagree": 0}, "on_each_pair's_order": {"agree": 1, "disagree": 0}, "mean_difference": -0.005, "mean_absolute_difference_as_percent_of_the_mean_size": 0.7, "mean_absolute_difference_in_changes_between_members_as_percent_of_their_mean_size": 2.9}, "BEEF-vdW against rev-vdW-DF2": {"on_each_member's_sign": {"agree": 2, "disagree": 0}, "on_each_pair's_order": {"agree": 1, "disagree": 0}, "mean_difference": 0.0, "mean_absolute_difference_as_percent_of_the_mean_size": 1.5, "mean_absolute_difference_in_changes_between_members_as_percent_of_their_mean_size": 5.7}}}]}